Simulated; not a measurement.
{"title": "Ordered monolayers of R–SH (R = octadecyl) on bare β-Mo₂N(001)", "method": "Plane-wave PAW DFT in VASP 6.6.1, at 0 K with no vibrations. rev-vdW-DF2 relaxed the structures, and r²SCAN+rVV10, optB88-vdW and BEEF-vdW are single points on those. The three vdW-DFs use VASP's recommended PAW datasets at 500 eV, and r²SCAN+rVV10 harder ones at 600 eV. The single points have real-space projectors, a dipole correction and on a metal a finer mesh of k-points than the relaxations. Smearing is Gaussian, of 0.15 eV on a metal and otherwise 0.03, and energies are extrapolated to none. At each density, rigid molecules with extended chains were packed from random starts, the learned potential PET-MAD-S with D3 relaxed and varied the best of those, and DFT relaxed the lowest few. The free molecule is the lowest of up to four conformers, with its chain extended.", "known_errors": "This kind of calculation missed our marks against measured monolayers, each of which was compared at its measured density, or else at the one with the lowest energy per molecule. For 33 layers the change of work function was off by 0.5 to 0.6 eV (69 to 87%, by the functional), mostly too negative, which is about as poor as guessing one value. Only 8 of those were measured from a clean face, and there rev-vdW-DF2 was off by 0.4 eV (56%). The tilts of 22 were off by 23° (109%), mostly too large. The thicknesses of 13 were off by 18%, and the densities of 18 by 19%, both mostly too small. The energies are unchecked. A second, harder search of 55 random layers found a packing over 0.1 eV lower for 3 of them, by up to 0.3 eV (16%). It moved their changes of work function, which depend strongly on the packing, by about 0.14 eV (12%) on average, and by up to 1.6 eV. Finer k-points moved 16 layers' energies by at most 0.02 eV (0.3% on average). The layer is a perfect crystal with at most three molecules in its cell, on a flat face. So small a cell can space the heads unevenly, which overstates a layer's crowding. A real layer has disordered chains, domains and pinholes, and may rebuild the face, as thiolates do on Cu, Ag and Au by binding adatoms. The search started from the stated form of the head, with acidic protons free to move, so another form may be lower. No barrier to forming the layer, or to its falling apart, was calculated. The energies leave out the entropy that a gas loses on binding, and any solvent, so they don't by themselves say which density forms. ", "face": {"name": "bare β-Mo₂N(001)", "made": "The slab was cut from the bulk crystal, with 4 atomic layers. The lowest 2 are held at the bulk's places. The best arrangements from annealing with the learned potential PET-MAD-S were at most 0.01 eV lower in DFT. It keeps the lattice constants of r²SCAN+rVV10, and was relaxed again in each layer's own cell.", "caveat": "In r²SCAN+rVV10 this slab is slightly lower with weak magnetic moments, which may be an artefact of the functional. The values here are with no spin.", "known_error": "The values are for the face as it was prepared, unless a doubt says otherwise. "}, "molecule": {"formula": "C₁₈H₃₈S", "smiles": "SCCCCCCCCCCCCCCCCCC", "R": "octadecyl"}, "equation": "R–SH → RS* + ½ H₂", "notation": "* marks what is on the face, and a negative energy is downhill from the clean face and the gas. A tilt is from the face's normal, and the thickness runs from the clean face's highest atom to each molecule's highest, both other than H, and is averaged over the cell's molecules. The change of work function is that of the vacuum level over the face, against that under the slab.", "layers": [{"molecules_per_nm²": 5.54, "area_per_molecule_Å²": 18.0, "molecules_in_the_cell": 1, "k_points": "10×10", "energy_per_area_in_rev-vdW-DF2_eV_per_nm²": -18.8, "work_function_of_the_clean_slab_eV": {"rev-vdW-DF2": 4.14, "r²SCAN+rVV10": 3.81, "optB88-vdW": 4.15, "BEEF-vdW": 4.06}, "tilt_of_each_tail_degrees": [22], "thickness_Å": 23.0, "gauche_bonds_within_the_cell's_tails": 0, "each_molecule's_bonds_to_the_face_Å": ["S–Mo 2.52, S–Mo 2.53"], "packings_relaxed_with_the_potential": 50, "DFT's_other_packings_above_it_eV_per_molecule": [0.04, 0.15]}, {"molecules_per_nm²": 3.69, "area_per_molecule_Å²": 27.1, "molecules_in_the_cell": 2, "k_points": "5×7", "energy_per_area_in_rev-vdW-DF2_eV_per_nm²": -13.3, "work_function_of_the_clean_slab_eV": {"rev-vdW-DF2": 4.13, "r²SCAN+rVV10": 3.8, "optB88-vdW": 4.15, "BEEF-vdW": 4.06}, "tilt_of_each_tail_degrees": [52, 52], "thickness_Å": 16.4, "gauche_bonds_within_the_cell's_tails": 0, "each_molecule's_bonds_to_the_face_Å": ["S–Mo 2.51, S–Mo 2.55", "S–Mo 2.51, S–Mo 2.59, S–Mo 2.59, S–Mo 2.66"], "packings_relaxed_with_the_potential": 80, "DFT's_other_packings_above_it_eV_per_molecule": [0.03, 0.07]}], "between_the_densities": {"molecules_per_nm²_with_the_lowest_energy_per_molecule": {"rev-vdW-DF2": 3.69, "r²SCAN+rVV10": 3.69, "optB88-vdW": 3.69, "BEEF-vdW": 3.69}, "one_density_is_within_0.05_eV_of_the_lowest_in_every_method": true, "energy_of_each_added_molecule_eV": {"from 3.69 to 5.54 per nm²": {"rev-vdW-DF2": -3.0, "r²SCAN+rVV10": -3.1, "optB88-vdW": -3.8, "BEEF-vdW": -2.0}}, "note": "An added molecule's energy is a small difference between two layers, which magnifies their errors several times."}, "structure_of_one_layer": {"molecules_per_nm²": 5.54, "cell_Å": [[3.004, -3.004, 0.0], [3.004, 3.004, 0.0], [0.0, 0.0, 48.0]], "atoms_Å": ["Mo 3.00 0.00 1.00 held", "N 1.50 -1.50 1.11 held", "Mo 0.00 0.00 1.22 held", "Mo 1.50 1.50 2.97 held", "N 3.00 0.00 3.09 held", "Mo 1.50 -1.50 3.20 held", "Mo 3.01 -2.98 5.18", "N 1.52 1.51 5.06", "Mo 3.06 0.02 5.28", "Mo 1.43 -1.55 7.03", "N 0.03 0.10 7.28", "Mo 1.66 1.44 7.12", "S 3.10 0.70 9.05", "C 3.02 2.03 10.34", "C 4.02 1.80 11.46", "C 3.79 2.74 12.65", "C 4.78 2.55 13.80", "C 4.49 3.44 15.01", "C 5.47 3.25 16.16", "C 5.18 4.13 17.37", "C 6.15 3.93 18.53", "C 5.87 4.83 19.73", "C 6.81 4.61 20.91", "C 6.56 5.54 22.09", "C 7.47 5.29 23.29", "C 7.25 6.25 24.45", "C 8.14 5.97 25.66", "C 7.93 6.95 26.82", "C 8.81 6.67 28.04", "C 8.58 7.65 29.19", "C 9.44 7.38 30.42", "H 3.16 3.00 9.85", "H 1.98 2.00 10.72", "H 5.05 1.93 11.07", "H 3.95 0.76 11.82", "H 2.76 2.59 13.03", "H 3.83 3.79 12.30", "H 5.80 2.74 13.43", "H 4.76 1.49 14.11", "H 4.50 4.50 14.69", "H 3.46 3.24 15.37", "H 5.47 2.18 16.47", "H 6.50 3.45 15.80", "H 4.15 3.94 17.72", "H 5.20 5.19 17.06", "H 6.11 2.87 18.86", "H 7.19 4.10 18.18", "H 4.82 4.68 20.07", "H 5.93 5.89 19.41", "H 6.72 3.56 21.25", "H 7.86 4.73 20.57", "H 6.68 6.59 21.76", "H 5.50 5.45 22.41", "H 7.33 4.25 23.64", "H 8.53 5.35 22.96", "H 6.19 6.21 24.76", "H 7.42 7.29 24.11", "H 9.20 6.00 25.35", "H 7.96 4.94 26.02", "H 8.12 7.98 26.46", "H 6.86 6.93 27.12", "H 8.62 5.64 28.39", "H 9.87 6.70 27.74", "H 7.51 7.62 29.48", "H 8.76 8.68 28.83", "H 9.25 8.11 31.22", "H 10.52 7.42 30.17", "H 9.24 6.37 30.83"]}, "run_times": ["rev-vdW-DF2 relaxation of a molecule in VASP, with the learned potential PET-MAD-S choosing the steps, 2 runs (57 atoms): 484 to 577 s each on 32 vCPUs (AMD EPYC).", "single points of a molecule in VASP, in rev-vdW-DF2, optB88-vdW, BEEF-vdW (57 atoms): 556 s on 32 vCPUs (AMD EPYC).", "single points of a molecule in VASP, in r²SCAN+rVV10 (57 atoms): 564 s on 32 vCPUs (AMD EPYC).", "rev-vdW-DF2 relaxation of a molecule in VASP, with the learned potential PET-MAD-S choosing the steps (2 atoms): 160 s on 8 vCPUs (AMD EPYC).", "single points of a molecule in VASP, in rev-vdW-DF2, optB88-vdW, BEEF-vdW (2 atoms): 206 s on 8 vCPUs (AMD EPYC).", "single points of a molecule in VASP, in r²SCAN+rVV10 (2 atoms): 183 s on 8 vCPUs (AMD EPYC).", "search over packings with the learned potential PET-MAD-S and D3 (68 atoms): 224 s on 16 vCPUs (Intel Xeon).", "rev-vdW-DF2 relaxation in VASP, with the learned potential PET-MAD-S choosing the steps, 6 runs (68 to 148 atoms): 1,263 to 10,385 s each on 32 vCPUs (AMD EPYC, Intel Xeon).", "rev-vdW-DF2 relaxation in VASP, with the learned potential PET-MAD-S choosing the steps, 4 runs (12 to 36 atoms): 804 to 4,874 s each on 16 vCPUs (AMD EPYC, Intel Xeon).", "single points in VASP, in rev-vdW-DF2, optB88-vdW, BEEF-vdW, 2 runs (68 to 148 atoms): 1,599 to 6,749 s each on 32 vCPUs (AMD EPYC).", "single points in VASP, in r²SCAN+rVV10, 4 runs (12 to 148 atoms): 1,509 to 14,884 s each on 32 vCPUs (AMD EPYC, Intel Xeon).", "single points in VASP, in rev-vdW-DF2, with spin, 2 runs (68 to 148 atoms): 832 to 4,111 s each on 32 vCPUs (AMD EPYC).", "single points in VASP, in rev-vdW-DF2, optB88-vdW, BEEF-vdW, 2 runs (12 to 36 atoms): 1,131 to 5,883 s each on 16 vCPUs (AMD EPYC).", "search over packings with the learned potential PET-MAD-S and D3 (148 atoms): 560 s on 32 vCPUs (Intel Xeon)."]}